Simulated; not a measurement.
{"series": "Ordered monolayers: R = octyl; bare tetragonal SrTiO₃(001), TiO₂-ended; 4.95 molecules per nm²", "what_changes": "the head", "about": "These values are gathered from the members' own records, and the series may have further members that aren't given here. A pair of members is compared in the methods that have both. The methods disagree on it if two put it in opposite orders, each by more than any stated margin, and it's otherwise too close to tell if one is within that margin. Signs are counted likewise. A percentage is null where the mean size is within the margin. Agreement between methods doesn't show that they're right.", "quantities": [{"quantity": "the energy of the equation, per molecule, in eV", "methods_and_checks": ["Plane-wave PAW DFT in VASP 6.6.1, at 0 K with no vibrations. rev-vdW-DF2 relaxed the structures, and r²SCAN+rVV10, optB88-vdW and BEEF-vdW are single points on those. These calculations missed our marks against measured monolayers, as their changes of work function are off by 69 to 87%, mostly too negative, and their energies are unchecked. A second, harder search of 55 random layers found a packing over 0.1 eV lower for 3 of them, by up to 0.3 eV (16%). It moved their changes of work function, which depend strongly on the packing, by about 0.14 eV (12%) on average, and by up to 1.6 eV."], "members": [{"member": "R–COOH → RCOO* + H*", "rev-vdW-DF2": -2.33, "r²SCAN+rVV10": -2.57, "optB88-vdW": -2.73, "BEEF-vdW": -1.84}, {"member": "R–NH₂ → RNH₂*", "rev-vdW-DF2": -1.62, "r²SCAN+rVV10": -1.74, "optB88-vdW": -1.97, "BEEF-vdW": -1.24}, {"member": "R–OH → RO* + H*", "note": "Protons moved as it relaxed. In each cell the molecules have given 2 to the face, where by the equation they give 3. The values are of the relaxed structure.", "rev-vdW-DF2": -1.91, "r²SCAN+rVV10": -2.05, "optB88-vdW": -2.25, "BEEF-vdW": -1.56}, {"member": "R–PO(OH)₂ → RPO₃H* + H*", "note": "A proton has passed between the cell's heads, which hold 0 and 1 and 2 acidic H, so the equation gives only their average form.", "rev-vdW-DF2": -3.04, "r²SCAN+rVV10": -3.33, "optB88-vdW": -3.47, "BEEF-vdW": -2.37}, {"member": "R–SH → RS* + H*", "note": "Protons moved as it relaxed. In each cell the molecules have given 2 to the face, where by the equation they give 3. The values are of the relaxed structure.", "rev-vdW-DF2": -1.63, "r²SCAN+rVV10": -1.78, "optB88-vdW": -1.97, "BEEF-vdW": -1.22}, {"member": "R–SO₃H → RSO₃* + H*", "rev-vdW-DF2": -2.61, "r²SCAN+rVV10": -2.9, "optB88-vdW": -3.05, "BEEF-vdW": -2.06}], "agreement": {"margin": 0.1, "all methods": {"on_each_member's_sign": {"agree": 6, "disagree": 0}, "on_each_pair's_order": {"agree": 14, "disagree": 0, "too_close_to_tell": 1}}, "r²SCAN+rVV10 against rev-vdW-DF2": {"on_each_member's_sign": {"agree": 6, "disagree": 0}, "on_each_pair's_order": {"agree": 14, "disagree": 0, "too_close_to_tell": 1}, "mean_difference": -0.205, "mean_absolute_difference_as_percent_of_the_mean_size": 9.4, "mean_absolute_difference_in_changes_between_members_as_percent_of_their_mean_size": 13.3}, "optB88-vdW against rev-vdW-DF2": {"on_each_member's_sign": {"agree": 6, "disagree": 0}, "on_each_pair's_order": {"agree": 14, "disagree": 0, "too_close_to_tell": 1}, "mean_difference": -0.383, "mean_absolute_difference_as_percent_of_the_mean_size": 17.5, "mean_absolute_difference_in_changes_between_members_as_percent_of_their_mean_size": 7.8}, "BEEF-vdW against rev-vdW-DF2": {"on_each_member's_sign": {"agree": 6, "disagree": 0}, "on_each_pair's_order": {"agree": 14, "disagree": 0, "too_close_to_tell": 1}, "mean_difference": 0.475, "mean_absolute_difference_as_percent_of_the_mean_size": 21.7, "mean_absolute_difference_in_changes_between_members_as_percent_of_their_mean_size": 20.9}}}, {"quantity": "the change of work function, in eV", "methods_and_checks": ["Plane-wave PAW DFT in VASP 6.6.1, at 0 K with no vibrations. rev-vdW-DF2 relaxed the structures, and r²SCAN+rVV10, optB88-vdW and BEEF-vdW are single points on those. These calculations missed our marks against measured monolayers, as their changes of work function are off by 69 to 87%, mostly too negative, and their energies are unchecked. A second, harder search of 55 random layers found a packing over 0.1 eV lower for 3 of them, by up to 0.3 eV (16%). It moved their changes of work function, which depend strongly on the packing, by about 0.14 eV (12%) on average, and by up to 1.6 eV."], "members": [{"member": "R–COOH → RCOO* + H*", "rev-vdW-DF2": -0.76, "r²SCAN+rVV10": -0.67, "optB88-vdW": -0.74, "BEEF-vdW": -0.66}, {"member": "R–NH₂ → RNH₂*", "rev-vdW-DF2": -2.88, "r²SCAN+rVV10": -2.88, "optB88-vdW": -2.89, "BEEF-vdW": -2.87}, {"member": "R–OH → RO* + H*", "note": "Protons moved as it relaxed. In each cell the molecules have given 2 to the face, where by the equation they give 3. The values are of the relaxed structure.", "rev-vdW-DF2": -1.21, "r²SCAN+rVV10": -1.11, "optB88-vdW": -1.2, "BEEF-vdW": -1.16}, {"member": "R–PO(OH)₂ → RPO₃H* + H*", "note": "A proton has passed between the cell's heads, which hold 0 and 1 and 2 acidic H, so the equation gives only their average form.", "rev-vdW-DF2": -0.75, "r²SCAN+rVV10": -0.64, "optB88-vdW": -0.74, "BEEF-vdW": -0.65}, {"member": "R–SH → RS* + H*", "note": "Protons moved as it relaxed. In each cell the molecules have given 2 to the face, where by the equation they give 3. The values are of the relaxed structure.", "rev-vdW-DF2": -0.28, "r²SCAN+rVV10": -0.15, "optB88-vdW": -0.27, "BEEF-vdW": -0.21}, {"member": "R–SO₃H → RSO₃* + H*", "rev-vdW-DF2": -0.36, "r²SCAN+rVV10": -0.22, "optB88-vdW": -0.35, "BEEF-vdW": -0.25}], "agreement": {"margin": 0.3, "all methods": {"on_each_member's_sign": {"agree": 4, "disagree": 0, "too_close_to_tell": 2}, "on_each_pair's_order": {"agree": 13, "disagree": 0, "too_close_to_tell": 2}}, "r²SCAN+rVV10 against rev-vdW-DF2": {"on_each_member's_sign": {"agree": 4, "disagree": 0, "too_close_to_tell": 2}, "on_each_pair's_order": {"agree": 13, "disagree": 0, "too_close_to_tell": 2}, "mean_difference": 0.095, "mean_absolute_difference_as_percent_of_the_mean_size": 9.1, "mean_absolute_difference_in_changes_between_members_as_percent_of_their_mean_size": 5.3}, "optB88-vdW against rev-vdW-DF2": {"on_each_member's_sign": {"agree": 5, "disagree": 0, "too_close_to_tell": 1}, "on_each_pair's_order": {"agree": 13, "disagree": 0, "too_close_to_tell": 2}, "mean_difference": 0.00833, "mean_absolute_difference_as_percent_of_the_mean_size": 1.1, "mean_absolute_difference_in_changes_between_members_as_percent_of_their_mean_size": 1.0}, "BEEF-vdW against rev-vdW-DF2": {"on_each_member's_sign": {"agree": 4, "disagree": 0, "too_close_to_tell": 2}, "on_each_pair's_order": {"agree": 13, "disagree": 0, "too_close_to_tell": 2}, "mean_difference": 0.0733, "mean_absolute_difference_as_percent_of_the_mean_size": 7.1, "mean_absolute_difference_in_changes_between_members_as_percent_of_their_mean_size": 4.4}}}]}